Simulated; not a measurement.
{"series": "Wet etching by H₂F₃⁻, with 3 further water molecules: Si–SiH₃, with OH or SiH₃ on the centre", "what_changes": "the number of SiH₃ groups on the centre", "about": "These values are gathered from the members' own records, and the series may have further members that aren't given here. A pair of members is compared in the methods that have both. The methods disagree on it if two put it in opposite orders, each by more than any stated margin, and it's otherwise too close to tell if one is within that margin. Signs are counted likewise. A percentage is null where the mean size is within the margin. Agreement between methods doesn't show that they're right.", "quantities": [{"quantity": "the free-energy barrier at 25 °C, in kJ/mol, as the largest rise from the separate reactants, their complex or an intermediate", "methods_and_checks": ["Each cluster is a free molecule, whose name gives the bond that breaks after a dash, or as atoms 1 and 2 of its SMILES, and one step's rate isn't a film's etch rate. The functionals' values are def2-TZVPD single points by PySCF 2.15.1, in SMD water unless another continuum is named, on B3LYP-D4's structures, which a learned potential proposed, and with B3LYP-D4's vibrations. Any CCSD(T) is Psi4 1.11's DLPNO, with MP2's correction to the basis limit and ωB97M-V's solvation. The separate reactants are the cluster alone, and the etchant with its waters, each at 1 mol/L but for water, which is pure. Every method's barrier is along the path whose top is the lowest found by ωB97M-V, though it may start from a minimum beside that path, and every method's highest free energy is on that same path, which needn't be the lowest by the other methods. These calculations missed their check against measurements. ωB97M-V's barriers are 13 kJ/mol (17%) off on average for molecules in water, and order 49 of 53 clearly different pairs rightly, but its differences are about as far off as the measured ones are large. Against films' etch rates it's 27 kJ/mol (30%) off for Si, Ge and their compounds, and 44 (54%) too low for metals' oxides. It orders only 24 of 35 clear pairs of films rightly, and wrongly makes nitride faster than silica in dilute HF, and Ge slower than Si in H₂O₂."], "members": [{"member": "Si(OH)₃–SiH₃", "note": "Associative.", "ωB97M-V": 50.9, "PBE0-D3(BJ)": 54.8, "r²SCAN-D4": 47.8, "LC-ωPBE-D3(BJ)": 76.4, "CCSD(T)": 57.5, "ωB97M-V in C-PCM": 54.4}, {"member": "Si(SiH₃)(OH)₂–SiH₃", "note": "Associative.", "ωB97M-V": 48.4, "PBE0-D3(BJ)": 54.1, "r²SCAN-D4": 44.5, "LC-ωPBE-D3(BJ)": 72.3, "ωB97M-V in C-PCM": 51.4}, {"member": "Si(SiH₃)₂(OH)–SiH₃", "note": "Associative.", "ωB97M-V": 77.0, "PBE0-D3(BJ)": 83.3, "r²SCAN-D4": 75.9, "LC-ωPBE-D3(BJ)": 99.0, "ωB97M-V in C-PCM": 82.5}], "agreement": {"margin": 4.0, "all methods": {"on_each_member's_sign": {"agree": 3, "disagree": 0}, "on_each_pair's_order": {"agree": 2, "disagree": 0, "too_close_to_tell": 1}}, "PBE0-D3(BJ) against ωB97M-V": {"on_each_member's_sign": {"agree": 3, "disagree": 0}, "on_each_pair's_order": {"agree": 2, "disagree": 0, "too_close_to_tell": 1}, "mean_difference": 5.3, "mean_absolute_difference_as_percent_of_the_mean_size": 9.0, "mean_absolute_difference_in_changes_between_members_as_percent_of_their_mean_size": 8.4}, "r²SCAN-D4 against ωB97M-V": {"on_each_member's_sign": {"agree": 3, "disagree": 0}, "on_each_pair's_order": {"agree": 2, "disagree": 0, "too_close_to_tell": 1}, "mean_difference": -2.7, "mean_absolute_difference_as_percent_of_the_mean_size": 4.6, "mean_absolute_difference_in_changes_between_members_as_percent_of_their_mean_size": 9.8}, "LC-ωPBE-D3(BJ) against ωB97M-V": {"on_each_member's_sign": {"agree": 3, "disagree": 0}, "on_each_pair's_order": {"agree": 2, "disagree": 0, "too_close_to_tell": 1}, "mean_difference": 23.8, "mean_absolute_difference_as_percent_of_the_mean_size": 40.5, "mean_absolute_difference_in_changes_between_members_as_percent_of_their_mean_size": 12.2}, "ωB97M-V in C-PCM against ωB97M-V": {"on_each_member's_sign": {"agree": 3, "disagree": 0}, "on_each_pair's_order": {"agree": 2, "disagree": 0, "too_close_to_tell": 1}, "mean_difference": 4.0, "mean_absolute_difference_as_percent_of_the_mean_size": 6.8, "mean_absolute_difference_in_changes_between_members_as_percent_of_their_mean_size": 8.7}}}, {"quantity": "the path's highest free energy above the separate reactants at 25 °C, in kJ/mol", "methods_and_checks": ["Each cluster is a free molecule, whose name gives the bond that breaks after a dash, or as atoms 1 and 2 of its SMILES, and one step's rate isn't a film's etch rate. The functionals' values are def2-TZVPD single points by PySCF 2.15.1, in SMD water unless another continuum is named, on B3LYP-D4's structures, which a learned potential proposed, and with B3LYP-D4's vibrations. Any CCSD(T) is Psi4 1.11's DLPNO, with MP2's correction to the basis limit and ωB97M-V's solvation. The separate reactants are the cluster alone, and the etchant with its waters, each at 1 mol/L but for water, which is pure. Every method's barrier is along the path whose top is the lowest found by ωB97M-V, though it may start from a minimum beside that path, and every method's highest free energy is on that same path, which needn't be the lowest by the other methods. These calculations missed their check against measurements. ωB97M-V's barriers are 13 kJ/mol (17%) off on average for molecules in water, and order 49 of 53 clearly different pairs rightly, but its differences are about as far off as the measured ones are large. Against films' etch rates it's 27 kJ/mol (30%) off for Si, Ge and their compounds, and 44 (54%) too low for metals' oxides. It orders only 24 of 35 clear pairs of films rightly, and wrongly makes nitride faster than silica in dilute HF, and Ge slower than Si in H₂O₂."], "members": [{"member": "Si(OH)₃–SiH₃", "ωB97M-V": 50.9, "PBE0-D3(BJ)": 54.8, "r²SCAN-D4": 47.4, "LC-ωPBE-D3(BJ)": 76.4, "CCSD(T)": 57.5, "ωB97M-V in C-PCM": 54.4}, {"member": "Si(SiH₃)(OH)₂–SiH₃", "ωB97M-V": 48.4, "PBE0-D3(BJ)": 54.1, "r²SCAN-D4": 44.5, "LC-ωPBE-D3(BJ)": 72.3, "ωB97M-V in C-PCM": 51.4}, {"member": "Si(SiH₃)₂(OH)–SiH₃", "ωB97M-V": 77.0, "PBE0-D3(BJ)": 83.3, "r²SCAN-D4": 75.9, "LC-ωPBE-D3(BJ)": 99.0, "ωB97M-V in C-PCM": 82.5}], "agreement": {"margin": 4.0, "all methods": {"on_each_member's_sign": {"agree": 3, "disagree": 0}, "on_each_pair's_order": {"agree": 2, "disagree": 0, "too_close_to_tell": 1}}, "PBE0-D3(BJ) against ωB97M-V": {"on_each_member's_sign": {"agree": 3, "disagree": 0}, "on_each_pair's_order": {"agree": 2, "disagree": 0, "too_close_to_tell": 1}, "mean_difference": 5.3, "mean_absolute_difference_as_percent_of_the_mean_size": 9.0, "mean_absolute_difference_in_changes_between_members_as_percent_of_their_mean_size": 8.4}, "r²SCAN-D4 against ωB97M-V": {"on_each_member's_sign": {"agree": 3, "disagree": 0}, "on_each_pair's_order": {"agree": 2, "disagree": 0, "too_close_to_tell": 1}, "mean_difference": -2.83, "mean_absolute_difference_as_percent_of_the_mean_size": 4.8, "mean_absolute_difference_in_changes_between_members_as_percent_of_their_mean_size": 9.8}, "LC-ωPBE-D3(BJ) against ωB97M-V": {"on_each_member's_sign": {"agree": 3, "disagree": 0}, "on_each_pair's_order": {"agree": 2, "disagree": 0, "too_close_to_tell": 1}, "mean_difference": 23.8, "mean_absolute_difference_as_percent_of_the_mean_size": 40.5, "mean_absolute_difference_in_changes_between_members_as_percent_of_their_mean_size": 12.2}, "ωB97M-V in C-PCM against ωB97M-V": {"on_each_member's_sign": {"agree": 3, "disagree": 0}, "on_each_pair's_order": {"agree": 2, "disagree": 0, "too_close_to_tell": 1}, "mean_difference": 4.0, "mean_absolute_difference_as_percent_of_the_mean_size": 6.8, "mean_absolute_difference_in_changes_between_members_as_percent_of_their_mean_size": 8.7}}}]}